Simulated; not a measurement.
{"series": "Diffusion of Pd along grain boundaries of Ru (hcp)", "what_changes": "the boundary", "about": "These values are gathered from the members' own records, and the series may have further members that aren't given here. A pair of members is compared in the methods that have both. The methods disagree on it if two put it in opposite orders, each by more than any stated margin, and it's otherwise too close to tell if one is within that margin. Signs are counted likewise. A percentage is null where the mean size is within the margin. Agreement between methods doesn't show that they're right.", "quantities": [{"quantity": "activation energy in the easiest direction, in eV", "methods_and_checks": ["r²SCAN forms and saddles in the DFT code, from a learned potential's search, with the other methods as single points on those structures, scaled to their own lattices. They're at 0 K, with one defect in a small periodic cell. Each activation energy counts from the lowest state in its own cell, so a boundary that binds the mover can have a higher one than the crystal and still carry more. H, B, C, N and O were made to travel only as interstitials. This sort missed its lab check, of activation energies in metals. Differences between guests in one metal were off by 0.41 eV, or 148% of their measured size. Differences between metals' self-diffusion were off by 0.50 eV, or 54% of their measured size. Most guests' measurements are of the triple product, which includes segregation, and were compared with the route's top over the guest in the perfect crystal. The median of three of our higher-energy boundaries stood for a polycrystal. Each was taken in its easiest direction, though a real polycrystal needs the harder ones too."], "members": [{"member": "(10-11)[1-210] symmetric tilt boundary", "r²SCAN": 3.72, "PBEsol": 3.94, "RPBE": 3.46}, {"member": "(11-22)[1-100] symmetric tilt boundary", "r²SCAN": 3.45, "PBEsol": 3.66, "RPBE": 3.21}, {"member": "(10-12)[1-210] symmetric tilt boundary", "r²SCAN": 3.83, "PBEsol": 4.12, "RPBE": 3.57}, {"member": "(11-21)[1-100] symmetric tilt boundary", "r²SCAN": 3.23, "PBEsol": 3.47, "RPBE": 3.01}, {"member": "Σ7 (21-30)[0001] symmetric tilt boundary", "note": "For Pd as an interstitial, or on a site beside an interstitial Ru atom, at the boundary: in this narrow cell it can travel through its periodic image, by a closed row of displaced atoms or by leaving a part of itself behind, which is no lone defect's route. Such forms, and the hops whose proposed paths do so, were set aside. ", "r²SCAN": 2.87, "PBEsol": 2.99, "RPBE": 2.74}], "agreement": {"margin": 0.05, "all methods": {"on_each_member's_sign": {"agree": 5, "disagree": 0}, "on_each_pair's_order": {"agree": 10, "disagree": 0}}, "PBEsol against r²SCAN": {"on_each_member's_sign": {"agree": 5, "disagree": 0}, "on_each_pair's_order": {"agree": 10, "disagree": 0}, "mean_difference": 0.216, "mean_absolute_difference_as_percent_of_the_mean_size": 6.3, "mean_absolute_difference_in_changes_between_members_as_percent_of_their_mean_size": 15.4}, "RPBE against r²SCAN": {"on_each_member's_sign": {"agree": 5, "disagree": 0}, "on_each_pair's_order": {"agree": 10, "disagree": 0}, "mean_difference": -0.222, "mean_absolute_difference_as_percent_of_the_mean_size": 6.5, "mean_absolute_difference_in_changes_between_members_as_percent_of_their_mean_size": 12.4}}}, {"quantity": "segregation energy of the lowest state, in eV (negative where it's bound)", "methods_and_checks": ["r²SCAN forms and saddles in the DFT code, from a learned potential's search, with the other methods as single points on those structures, scaled to their own lattices. They're at 0 K, with one defect in a small periodic cell. Each activation energy counts from the lowest state in its own cell, so a boundary that binds the mover can have a higher one than the crystal and still carry more. H, B, C, N and O were made to travel only as interstitials. This sort missed its lab check, of activation energies in metals. Differences between guests in one metal were off by 0.41 eV, or 148% of their measured size. Differences between metals' self-diffusion were off by 0.50 eV, or 54% of their measured size. Most guests' measurements are of the triple product, which includes segregation, and were compared with the route's top over the guest in the perfect crystal. The median of three of our higher-energy boundaries stood for a polycrystal. Each was taken in its easiest direction, though a real polycrystal needs the harder ones too."], "members": [{"member": "(10-11)[1-210] symmetric tilt boundary", "r²SCAN": -0.14, "PBEsol": -0.12, "RPBE": -0.14}, {"member": "(11-22)[1-100] symmetric tilt boundary", "r²SCAN": -0.25, "PBEsol": -0.23, "RPBE": -0.24}, {"member": "(10-12)[1-210] symmetric tilt boundary", "r²SCAN": -0.33, "PBEsol": -0.3, "RPBE": -0.33}, {"member": "(11-21)[1-100] symmetric tilt boundary", "r²SCAN": -0.27, "PBEsol": -0.26, "RPBE": -0.25}, {"member": "Σ7 (21-30)[0001] symmetric tilt boundary", "note": "For Pd as an interstitial, or on a site beside an interstitial Ru atom, at the boundary: in this narrow cell it can travel through its periodic image, by a closed row of displaced atoms or by leaving a part of itself behind, which is no lone defect's route. Such forms, and the hops whose proposed paths do so, were set aside. ", "r²SCAN": -0.82, "PBEsol": -0.76, "RPBE": -0.79}], "agreement": {"margin": 0.05, "all methods": {"on_each_member's_sign": {"agree": 5, "disagree": 0}, "on_each_pair's_order": {"agree": 8, "disagree": 0, "too_close_to_tell": 2}}, "PBEsol against r²SCAN": {"on_each_member's_sign": {"agree": 5, "disagree": 0}, "on_each_pair's_order": {"agree": 8, "disagree": 0, "too_close_to_tell": 2}, "mean_difference": 0.028, "mean_absolute_difference_as_percent_of_the_mean_size": 7.7, "mean_absolute_difference_in_changes_between_members_as_percent_of_their_mean_size": 7.6}, "RPBE against r²SCAN": {"on_each_member's_sign": {"agree": 5, "disagree": 0}, "on_each_pair's_order": {"agree": 9, "disagree": 0, "too_close_to_tell": 1}, "mean_difference": 0.012, "mean_absolute_difference_as_percent_of_the_mean_size": 3.3, "mean_absolute_difference_in_changes_between_members_as_percent_of_their_mean_size": 5.6}}}, {"quantity": "activation energy in the easiest direction less the perfect crystal's, in eV", "methods_and_checks": ["r²SCAN forms and saddles in the DFT code, from a learned potential's search, with the other methods as single points on those structures, scaled to their own lattices. They're at 0 K, with one defect in a small periodic cell. Each activation energy counts from the lowest state in its own cell, so a boundary that binds the mover can have a higher one than the crystal and still carry more. H, B, C, N and O were made to travel only as interstitials. This sort missed its lab check, of activation energies in metals. Differences between guests in one metal were off by 0.41 eV, or 148% of their measured size. Differences between metals' self-diffusion were off by 0.50 eV, or 54% of their measured size. Most guests' measurements are of the triple product, which includes segregation, and were compared with the route's top over the guest in the perfect crystal. The median of three of our higher-energy boundaries stood for a polycrystal. Each was taken in its easiest direction, though a real polycrystal needs the harder ones too."], "members": [{"member": "(10-11)[1-210] symmetric tilt boundary", "r²SCAN": -1.26, "PBEsol": -1.35, "RPBE": -1.16}, {"member": "(11-22)[1-100] symmetric tilt boundary", "r²SCAN": -1.52, "PBEsol": -1.63, "RPBE": -1.41}, {"member": "(10-12)[1-210] symmetric tilt boundary", "r²SCAN": -1.15, "PBEsol": -1.17, "RPBE": -1.06}, {"member": "(11-21)[1-100] symmetric tilt boundary", "r²SCAN": -1.75, "PBEsol": -1.82, "RPBE": -1.61}, {"member": "Σ7 (21-30)[0001] symmetric tilt boundary", "note": "For Pd as an interstitial, or on a site beside an interstitial Ru atom, at the boundary: in this narrow cell it can travel through its periodic image, by a closed row of displaced atoms or by leaving a part of itself behind, which is no lone defect's route. Such forms, and the hops whose proposed paths do so, were set aside. ", "r²SCAN": -2.1, "PBEsol": -2.29, "RPBE": -1.89}], "agreement": {"margin": 0.05, "all methods": {"on_each_member's_sign": {"agree": 5, "disagree": 0}, "on_each_pair's_order": {"agree": 10, "disagree": 0}}, "PBEsol against r²SCAN": {"on_each_member's_sign": {"agree": 5, "disagree": 0}, "on_each_pair's_order": {"agree": 10, "disagree": 0}, "mean_difference": -0.096, "mean_absolute_difference_as_percent_of_the_mean_size": 6.2, "mean_absolute_difference_in_changes_between_members_as_percent_of_their_mean_size": 15.9}, "RPBE against r²SCAN": {"on_each_member's_sign": {"agree": 5, "disagree": 0}, "on_each_pair's_order": {"agree": 10, "disagree": 0}, "mean_difference": 0.13, "mean_absolute_difference_as_percent_of_the_mean_size": 8.4, "mean_absolute_difference_in_changes_between_members_as_percent_of_their_mean_size": 11.7}}}, {"quantity": "activation energy of that mover's dilute flux in the easiest direction less the perfect crystal's, in eV (with the segregation energy counted)", "methods_and_checks": ["r²SCAN forms and saddles in the DFT code, from a learned potential's search, with the other methods as single points on those structures, scaled to their own lattices. They're at 0 K, with one defect in a small periodic cell. Each activation energy counts from the lowest state in its own cell, so a boundary that binds the mover can have a higher one than the crystal and still carry more. H, B, C, N and O were made to travel only as interstitials. This sort missed its lab check, of activation energies in metals. Differences between guests in one metal were off by 0.41 eV, or 148% of their measured size. Differences between metals' self-diffusion were off by 0.50 eV, or 54% of their measured size. Most guests' measurements are of the triple product, which includes segregation, and were compared with the route's top over the guest in the perfect crystal. The median of three of our higher-energy boundaries stood for a polycrystal. Each was taken in its easiest direction, though a real polycrystal needs the harder ones too."], "members": [{"member": "(10-11)[1-210] symmetric tilt boundary", "r²SCAN": -1.4, "PBEsol": -1.47, "RPBE": -1.3}, {"member": "(11-22)[1-100] symmetric tilt boundary", "r²SCAN": -1.77, "PBEsol": -1.86, "RPBE": -1.65}, {"member": "(10-12)[1-210] symmetric tilt boundary", "r²SCAN": -1.48, "PBEsol": -1.47, "RPBE": -1.38}, {"member": "(11-21)[1-100] symmetric tilt boundary", "r²SCAN": -2.02, "PBEsol": -2.08, "RPBE": -1.86}, {"member": "Σ7 (21-30)[0001] symmetric tilt boundary", "note": "For Pd as an interstitial, or on a site beside an interstitial Ru atom, at the boundary: in this narrow cell it can travel through its periodic image, by a closed row of displaced atoms or by leaving a part of itself behind, which is no lone defect's route. Such forms, and the hops whose proposed paths do so, were set aside. ", "r²SCAN": -2.92, "PBEsol": -3.05, "RPBE": -2.68}], "agreement": {"margin": 0.05, "all methods": {"on_each_member's_sign": {"agree": 5, "disagree": 0}, "on_each_pair's_order": {"agree": 9, "disagree": 0, "too_close_to_tell": 1}}, "PBEsol against r²SCAN": {"on_each_member's_sign": {"agree": 5, "disagree": 0}, "on_each_pair's_order": {"agree": 9, "disagree": 0, "too_close_to_tell": 1}, "mean_difference": -0.068, "mean_absolute_difference_as_percent_of_the_mean_size": 3.8, "mean_absolute_difference_in_changes_between_members_as_percent_of_their_mean_size": 8.7}, "RPBE against r²SCAN": {"on_each_member's_sign": {"agree": 5, "disagree": 0}, "on_each_pair's_order": {"agree": 10, "disagree": 0}, "mean_difference": 0.144, "mean_absolute_difference_as_percent_of_the_mean_size": 7.5, "mean_absolute_difference_in_changes_between_members_as_percent_of_their_mean_size": 9.5}}}]}